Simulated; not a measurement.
{"formula": "Mg2IrZn", "space_group": "Cmcm", "property": "plasma frequency and Fermi velocity", "method": {"name": "r²SCAN", "program": "The DFT code and BoltzTraP2 26.3.1", "known_error": "In our tests on 28 metals, its plasma frequencies missed the measured ones by 13% in the median and were mostly too high, most of all in the magnets Fe and FeSn, at 1.7 and 2.6 times the measured."}, "notes": ["BoltzTraP2 interpolated the bands from 4810 irreducible k-points. The sums over the Fermi surface are at 300 K, without spin–orbit coupling. The plasma frequency is Drude's, unscreened. All electrons are taken to have one mean free path λ, which isn't calculated. Correlations that make electrons heavier are left out."], "values": {"plasma_frequency_eV": 4.33, "rms_fermi_velocity_1e5_m_per_s": 5.97, "resistivity_times_mean_free_path_1e-16_ohm_m2": 16.6, "lowest_plasma_frequency_eV": 3.12, "highest_plasma_frequency_eV": 5.04, "resistivity_times_mean_free_path_along_best_axis_1e-16_ohm_m2": 12.5, "resistivity_times_mean_free_path_along_worst_axis_1e-16_ohm_m2": 28.3}, "structure": {"cell": {"a": 8.045, "b": 6.786, "c": 4.847}, "sites": [["Mg", "8g", 0.1816, 0.3462, 0.25], ["Ir", "4c", 0, 0.6794, 0.25], ["Zn", "4a", 0, 0, 0]], "relaxed_in": "r²SCAN", "starting_structure": "a guess, made by putting other elements into another crystal's structure, and relaxing or resizing it with learned potentials"}, "ground_state": {"method": "r²SCAN", "program": "dft", "energy_above_hull_meV_per_atom": 0, "magnetic_order": "none"}, "notes_on_the_results": {"notes": ["The plasma frequency is 5.04 eV along c, 4.60 along a and 3.12 along b, with a root mean square of 4.33. On their own k-mesh, these sums have 0.33 states per eV and atom at the Fermi level.", "The resistivity times λ is 12.5 × 10⁻¹⁶ Ω m² along c, 15.4 along a and 28.3 along b, with a harmonic mean of 16.6."]}, "run_times": {"this_property": ["r²SCAN single point with band energies (8 atoms, 336 k-points, bands at 106 k-points): 20 s on 4 vCPUs (AMD EPYC).", "r²SCAN single point with band energies, 9 runs (8 atoms, 336 k-points): from 9 s (bands at 275 k-points) to 29 s (bands at 2,405 k-points) on 16 vCPUs (AMD EPYC), summing to 2.3 min.", "BoltzTraP2, band interpolation and Boltzmann transport, 4 runs (8 atoms, 3 bands): from 4 s (106 irreducible k-points) to 18 s (1,800 irreducible k-points) on 4 vCPUs (AMD EPYC), summing to 34 s.", "BoltzTraP2, band interpolation and Boltzmann transport (8 atoms, 3 bands, 4,810 irreducible k-points): 73 s on 32 vCPUs (Intel Xeon).", "Together these used 79 vCPU-minutes."]}}